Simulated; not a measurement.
{"material": "I4/mmm NbGa₃(001) on C2/m As₂Te₃(001)", "family": "metals on semiconductors and insulators", "design": {"substrate": "As2Te3", "film": "NbGa3", "fit": 1}, "method": "One abrupt interface between two stoichiometric slabs in vacuum, at 0 K, with the film strained to the substrate. Each crystal was relaxed beforehand in r²SCAN+rVV10 in VASP. The learned potential PET-MAD ranked its faces and endings, and with D3 chose the arrangement, and but for a ferromagnet set the film's thinning and inner displacements and each slab's far face, which DFT holds as they are. r²SCAN+rVV10 in our DFT code (PAW, 480 eV, dipole correction) relaxed up to 6 Å on each side of the interface, and the same atoms of each slab alone, for up to three pairs of endings. The values are those of the pair with the highest work of separation less what its two cuts cost in the potential. Band edges are those of the unstrained bulk crystals in HSE06, plus any spin–orbit shift from r²SCAN in VASP, lined up by the atoms' potentials in each slab's middle, and followed to the interface along any field there.", "check_against_measurements": {"summary": "The barriers were compared with published measurements on 249 pairs, whatever face was measured and with a pair's two barriers related by its measured gap, and were 0.45 eV off for electrons and 0.53 for holes (root mean square), with the largest misses on wide gaps. Their differences between two substrates under one metal beat predicting none, though for electrons only narrowly without the gaps of over 5 eV, but those between two metals on one substrate didn't: they were 0.44 eV off against 0.38, though 70% of those measured at 0.2 eV or more had the right sign. The works were compared with those of 62 pairs, mostly from liquid drops on ceramics or glass and then raised by 28% (the median by which the solid metals' calculated surface energies exceed their liquids' measured surface tensions), and were 0.76 J/m² too high on average, most of all on nitrides, SiC and diamond, and their differences were worse than predicting none (1.04 against 0.54 J/m²). The dipole is unchecked. Where two metals' barriers were calculated to differ by 0.65 eV or more, the measured difference was typically a third of that, so a ranking of metals is the calculation's, and may not hold in real contacts. The 25 electron barriers that were calculated at 0.6 eV or less, with 1.5 eV or more for holes, were 0.5 eV too low on average. About a fifth of the library was added after this comparison: most of its magnets, ordered alloys and semimetals, every crystal of over 24 atoms, and those with Pr, Nd or a noble gas. Eleven electron barriers with those metals, seven of them Cr's, were then 0.77 eV off, or 0.43 without Cr on BN, which was 2.2 eV too low. Three more were stopped unfinished.", "properties": {"electron barrier": {"bar": "missed, with an error in a change of substrate of 0.63 eV, against a bar of 0.40 and 1.31 for predicting no change", "least_change_taken_as_resolved": "0.65 eV"}, "hole barrier": {"bar": "missed, with an error in a change of substrate of 0.80 eV, against a bar of 0.40 and 1.71 for predicting no change", "least_change_taken_as_resolved": "0.8 eV"}}, "failed": {"a barrier's change between two metals on one substrate": "an error of 0.44 eV, against a bar of 0.40 and 0.38 for predicting no change", "work of separation": "an error in a change of 1.04 J/m², against a bar of 0.45 and 0.54 for predicting no change"}}, "warnings": ["Spin–orbit coupling may close or invert As₂Te₃'s gap, which these edges don't allow for, so they may be out by a few tenths of an eV.", "Nothing tests whether the two crystals would react, or whether this interface could be grown. Other faces, endings or oxygen contents can give very different values."], "caution": "Some of these results are doubtful; see the notes after them.", "substrate": {"formula": "As2Te3", "space_group": "C2/m", "lattice_lengths_A": [14.653, 4.022, 10.022], "face": "(001)", "cells_in_the_ending": 1, "outer_planes_before_relaxing": "As, Te at 1.0 Å, Te at 1.5 Å, As at 3.0 Å", "hse06_gap_eV": 0.67, "spin_orbit_coupling_included": true, "bare_ionisation_energy_eV": 4.89, "bare_electron_affinity_eV": 4.23}, "film": {"formula": "NbGa3", "space_group": "I4/mmm", "lattice_lengths_A": [3.779, 3.779, 8.69], "face": "(001)", "cells_in_the_ending": 1, "outer_planes_before_relaxing": "NbGa, Ga₂ at 2.2 Å", "bare_work_function_eV": 4.4}, "fit": "6 cells of NbGa₃(001) on 3 of As₂Te₃(001), with [010] along [1-10], in 88.4 Å² and 162 atoms; the film is strained by +4.5% and −1.3% in the plane and −0.6% along its normal", "values": {"electron_barrier_eV": -0.02, "hole_barrier_eV": 0.69, "work_of_separation_J_per_m2": 1.38, "shortest_distance_across_A": 2.54, "interface_dipole_eV": 0.19}, "standard_errors": {"electron_barrier_eV": 0.2, "hole_barrier_eV": 0.2}, "definitions": {"electron_barrier_eV": "The substrate's conduction edge less the Fermi level.", "hole_barrier_eV": "The Fermi level less the substrate's valence edge.", "work_of_separation_J_per_m2": "The energy to part the interface into two relaxed slabs, with the film still strained.", "shortest_distance_across_A": "The shortest distance between an atom of the substrate and one of the film.", "interface_dipole_eV": "How far joining raises the film's levels against the substrate's, from where a common vacuum level puts them.", "standard_errors": "Rough allowances for tied endings, a field in a slab or charge in r²SCAN's bands. They aren't statistical, and leave out the method's own error."}, "search": ["the learned potential PET-MAD, with D3's dispersion, relaxed 32 placings of 2 pairs of endings, and has a work of separation of 1.92 J/m² for this one", "As₂Te₃ ends, before relaxing and in one cell of its face, in As, Te at 1.0 Å, Te at 1.5 Å, As at 3.0 Å", "NbGa₃ ends, before relaxing and in one cell of its face, in NbGa, Ga₂ at 2.2 Å"], "other_endings": ["in the same DFT with NbGa₃ ending in Ga₂, NbGa at 2.2 Å, which ranks 0.38 J/m² behind: electron barrier 0.34 eV, hole barrier 0.32 eV, dipole +0.07 eV and work of separation 1.00 J/m²"], "bonding": "shortest distance across 2.54 Å (Ga–As, the film's atom first); contacts within 1.17 times their covalent radii and 0.7 Å of both atoms' shortest: Ga–As 5.7 per nm² at 2.54–2.73 Å, Nb–As 6.8 per nm² at 2.68–3.07 Å, Ga–Te 6.8 per nm² at 2.79–2.92 Å, Nb–Te 7.9 per nm² at 2.88–3.02 Å", "structure": {"cell_A": [[2.011, 7.327, 0.0], [-12.065, 0.0, 0.0], [0.0, 0.0, 56.0]], "symbols": "As Te Te As Te Te As Te Te As As Te Te As Te Te As Te Te As As Te Te As Te Te As Te Te As As Te Te As Te Te As Te Te As As Te Te As Te Te As Te Te As As Te Te As Te Te As Te Te As As Te Te As Te Te As Te Te As As Te Te As Te Te As Te Te As As Te Te As Te Te As Te Te As Ga Ga Nb Ga Ga Ga Nb Ga Ga Ga Nb Ga Ga Ga Nb Ga Ga Ga Nb Ga Ga Ga Nb Ga Ga Ga Nb Ga Ga Ga Nb Ga Ga Ga Nb Ga Ga Ga Nb Ga Ga Ga Nb Ga Ga Ga Nb Ga Ga Ga Nb Ga Ga Ga Nb Ga Ga Ga Nb Ga Ga Ga Nb Ga Ga Ga Nb Ga Ga Ga Nb Ga", "substrate_atoms": 90, "positions_from_the_learned_potential_A": [[-6.02, 6.98, 7.02], [-8.04, 2.1, 7.87], [-8.03, 5.91, 8.46], [-6.04, 1.3, 9.84], [-6.03, 3.81, 10.93], [-8.04, 0.3, 11.59], [-8.04, 2.82, 12.69], [-8.04, 5.44, 14.15], [-6.03, 1.92, 14.62], [-6.03, 4.35, 15.64], [-8.04, 0.54, 16.9], [-8.04, 2.98, 17.92], [-8.04, 6.78, 18.4], [-6.03, 2.07, 19.86], [-6.03, 4.61, 20.94], [-8.04, 1.1, 21.59], [-8.04, 3.63, 22.68], [-8.04, 6.25, 24.14], [-6.03, 2.73, 24.61], [-6.03, 5.16, 25.63], [-8.04, 1.35, 26.89], [-8.04, 3.79, 27.91], [-6.03, 0.26, 28.39], [-6.03, 2.88, 29.85], [-6.09, 5.5, 30.85], [-8.04, 2.07, 31.7], [-8.02, 4.64, 32.49], [-9.51, 0.08, 35.03], [-6.34, 2.34, 35.88], [-5.14, 5.43, 36.07], [-2.0, 6.98, 7.02], [-4.02, 2.1, 7.87], [-4.01, 5.91, 8.46], [-2.01, 1.3, 9.84], [-2.01, 3.81, 10.93], [-4.02, 0.3, 11.59], [-4.02, 2.82, 12.69], [-4.02, 5.44, 14.15], [-2.01, 1.92, 14.62], [-2.01, 4.35, 15.64], [-4.02, 0.54, 16.9], [-4.02, 2.98, 17.92], [-4.02, 6.78, 18.4], [-2.01, 2.07, 19.86], [-2.01, 4.61, 20.94], [-4.02, 1.1, 21.59], [-4.02, 3.63, 22.68], [-4.02, 6.25, 24.14], [-2.01, 2.73, 24.61], [-2.01, 5.16, 25.63], [-4.02, 1.35, 26.89], [-4.02, 3.79, 27.91], [-2.01, 0.26, 28.39], [-2.01, 2.88, 29.85], [-2.02, 5.4, 31.09], [-4.04, 1.83, 31.49], [-4.04, 4.59, 32.67], [-4.2, 6.95, 34.05], [-2.12, 3.21, 34.27], [-1.63, 4.89, 36.25], [-10.04, 6.98, 7.02], [0.0, 2.1, 7.87], [0.01, 5.91, 8.46], [-10.06, 1.3, 9.84], [-10.05, 3.81, 10.93], [-0.0, 0.3, 11.59], [-0.0, 2.82, 12.69], [-0.0, 5.44, 14.15], [-10.05, 1.92, 14.62], [-10.05, 4.35, 15.64], [-0.0, 0.54, 16.9], [-0.0, 2.98, 17.92], [0.0, 6.78, 18.4], [-10.05, 2.07, 19.86], [-10.05, 4.61, 20.94], [-0.0, 1.1, 21.59], [-0.0, 3.63, 22.68], [-0.0, 6.25, 24.14], [-10.05, 2.73, 24.61], [-10.05, 5.16, 25.63], [-0.0, 1.35, 26.89], [-0.0, 3.79, 27.91], [-10.05, 0.26, 28.39], [-10.05, 2.88, 29.85], [-10.01, 5.47, 30.96], [0.07, 1.92, 31.65], [-0.12, 4.3, 32.74], [-2.97, 0.59, 35.97], [-10.18, 3.54, 35.81], [-9.78, 6.77, 35.95], [-5.44, 5.79, 48.98], [-7.78, 4.57, 48.8], [-7.27, 6.39, 46.6], [-5.93, 3.95, 46.74], [-7.78, 4.56, 44.51], [-5.43, 5.79, 44.52], [-5.94, 3.96, 42.33], [-7.27, 6.4, 42.32], [-5.44, 5.84, 40.18], [-7.81, 4.56, 40.17], [-4.57, 1.55, 38.09], [-5.96, 3.97, 38.15], [-6.44, 2.13, 48.98], [-8.78, 0.9, 48.8], [-8.28, 2.73, 46.6], [-6.94, 0.29, 46.74], [-8.78, 0.9, 44.51], [-6.44, 2.12, 44.52], [-6.96, 0.3, 42.34], [-8.28, 2.72, 42.34], [-6.45, 2.1, 40.19], [-8.78, 0.9, 40.05], [-3.54, 5.12, 38.13], [-6.85, 0.26, 37.67], [-9.13, 7.01, 48.98], [0.6, 5.79, 48.8], [-0.91, 0.29, 46.6], [-9.62, 5.17, 46.74], [0.6, 5.79, 44.51], [-9.12, 7.01, 44.52], [-9.6, 5.17, 42.32], [-0.9, 0.28, 42.35], [-9.1, 7.05, 40.15], [0.66, 5.74, 40.23], [-8.3, 2.75, 37.99], [-9.59, 5.2, 38.0], [-10.13, 3.35, 48.98], [-0.41, 2.12, 48.8], [0.1, 3.95, 46.6], [-10.63, 1.51, 46.74], [-0.4, 2.12, 44.51], [-10.12, 3.35, 44.52], [-10.61, 1.5, 42.33], [0.12, 3.94, 42.37], [-10.11, 3.29, 40.17], [-0.39, 2.12, 40.16], [-7.24, 6.45, 37.79], [-10.71, 1.51, 37.64], [-2.76, 0.91, 48.98], [-3.09, 7.01, 48.8], [-4.59, 1.51, 46.6], [-1.24, 6.39, 46.74], [-3.08, 7.01, 44.51], [-2.75, 0.9, 44.52], [-1.24, 6.4, 42.36], [-4.6, 1.52, 42.39], [-2.75, 0.98, 40.27], [-3.16, 7.06, 40.22], [0.1, 3.96, 38.08], [-1.26, 6.42, 38.4], [-1.75, 4.57, 48.98], [-4.09, 3.34, 48.8], [-3.59, 5.17, 46.6], [-2.25, 2.73, 46.74], [-4.09, 3.34, 44.51], [-1.74, 4.57, 44.52], [-2.24, 2.72, 42.39], [-3.59, 5.17, 42.36], [-1.73, 4.47, 40.27], [-4.08, 3.33, 40.23], [-0.99, 0.34, 38.08], [-2.24, 2.76, 37.71]], "relaxed_positions_A": [[-6.02, 6.98, 7.02], [-8.04, 2.1, 7.87], [-8.03, 5.91, 8.46], [-6.04, 1.3, 9.84], [-6.03, 3.81, 10.93], [-8.04, 0.3, 11.59], [-8.04, 2.82, 12.69], [-8.04, 5.44, 14.15], [-6.03, 1.92, 14.62], [-6.03, 4.35, 15.64], [-8.04, 0.54, 16.9], [-8.04, 2.98, 17.92], [-8.04, 6.78, 18.4], [-6.03, 2.07, 19.86], [-6.03, 4.61, 20.94], [-8.04, 1.1, 21.59], [-8.04, 3.63, 22.68], [-8.04, 6.25, 24.14], [-6.03, 2.73, 24.61], [-6.03, 5.16, 25.63], [-8.04, 1.35, 26.89], [-8.04, 3.79, 27.91], [-6.03, 0.26, 28.39], [-6.03, 2.88, 29.85], [-6.05, 5.55, 30.71], [-8.02, 2.19, 31.75], [-8.03, 4.78, 32.36], [-9.5, 0.51, 35.16], [-6.29, 2.41, 35.81], [-5.19, 5.48, 35.96], [-2.0, 6.98, 7.02], [-4.02, 2.1, 7.87], [-4.01, 5.91, 8.46], [-2.01, 1.3, 9.84], [-2.01, 3.81, 10.93], [-4.02, 0.3, 11.59], [-4.02, 2.82, 12.69], [-4.02, 5.44, 14.15], [-2.01, 1.92, 14.62], [-2.01, 4.35, 15.64], [-4.02, 0.54, 16.9], [-4.02, 2.98, 17.92], [-4.02, 6.78, 18.4], [-2.01, 2.07, 19.86], [-2.01, 4.61, 20.94], [-4.02, 1.1, 21.59], [-4.02, 3.63, 22.68], [-4.02, 6.25, 24.14], [-2.01, 2.73, 24.61], [-2.01, 5.16, 25.63], [-4.02, 1.35, 26.89], [-4.02, 3.79, 27.91], [-2.01, 0.26, 28.39], [-2.01, 2.88, 29.85], [-2.03, 5.47, 30.98], [-4.02, 1.83, 31.46], [-4.02, 4.75, 32.63], [-4.03, 7.05, 33.95], [-2.21, 3.24, 34.22], [-1.59, 4.96, 36.17], [-10.04, 6.98, 7.02], [0.0, 2.1, 7.87], [0.01, 5.91, 8.46], [-10.06, 1.3, 9.84], [-10.05, 3.81, 10.93], [-0.0, 0.3, 11.59], [0.0, 2.82, 12.69], [0.0, 5.44, 14.15], [-10.05, 1.92, 14.62], [-10.05, 4.35, 15.64], [0.0, 0.54, 16.9], [0.0, 2.98, 17.92], [0.0, 6.78, 18.4], [-10.05, 2.07, 19.86], [-10.05, 4.61, 20.94], [0.0, 1.1, 21.59], [0.0, 3.63, 22.68], [0.0, 6.25, 24.14], [-10.05, 2.73, 24.61], [-10.05, 5.16, 25.63], [0.0, 1.35, 26.89], [0.0, 3.79, 27.91], [-10.05, 0.26, 28.39], [-10.05, 2.88, 29.85], [-10.08, 5.49, 30.82], [0.04, 1.96, 31.64], [-0.22, 4.33, 32.76], [-2.86, 0.52, 35.89], [-10.13, 3.48, 35.72], [-9.67, 6.67, 35.84], [-5.4, 5.81, 48.94], [-7.74, 4.58, 48.76], [-7.24, 6.41, 46.57], [-5.9, 3.97, 46.7], [-7.74, 4.58, 44.47], [-5.39, 5.81, 44.48], [-5.91, 3.99, 42.27], [-7.24, 6.42, 42.28], [-5.41, 5.88, 40.1], [-7.75, 4.55, 40.13], [-4.55, 1.56, 38.01], [-5.92, 4.02, 38.06], [-6.41, 2.15, 48.94], [-8.75, 0.92, 48.76], [-8.24, 2.75, 46.57], [-6.9, 0.31, 46.7], [-8.75, 0.92, 44.47], [-6.4, 2.14, 44.48], [-6.91, 0.31, 42.29], [-8.24, 2.74, 42.32], [-6.4, 2.11, 40.14], [-8.73, 0.93, 40.05], [-3.53, 5.17, 38.04], [-6.83, 0.3, 37.6], [-9.09, 7.03, 48.94], [0.64, 5.81, 48.76], [-0.87, 0.31, 46.57], [-9.58, 5.19, 46.7], [0.64, 5.8, 44.47], [-9.08, 7.03, 44.48], [-9.57, 5.2, 42.28], [-0.86, 0.31, 42.31], [-9.06, 7.03, 40.12], [0.68, 5.77, 40.17], [-8.24, 2.79, 37.97], [-9.54, 5.21, 37.92], [-10.09, 3.37, 48.94], [-0.37, 2.14, 48.76], [0.14, 3.97, 46.57], [-10.59, 1.53, 46.7], [-0.37, 2.14, 44.47], [-10.09, 3.37, 44.48], [-10.58, 1.52, 42.27], [0.15, 3.97, 42.33], [-10.09, 3.36, 40.15], [-0.37, 2.13, 40.11], [-7.24, 6.55, 37.73], [-10.65, 1.56, 37.86], [-2.72, 0.93, 48.94], [-3.05, 7.03, 48.76], [-4.56, 1.53, 46.57], [-1.21, 6.41, 46.7], [-3.05, 7.03, 44.47], [-2.71, 0.92, 44.48], [-1.21, 6.41, 42.3], [-4.56, 1.54, 42.33], [-2.71, 1.0, 40.19], [-3.1, 7.06, 40.16], [0.16, 3.97, 37.99], [-1.21, 6.43, 38.33], [-1.72, 4.59, 48.94], [-4.06, 3.36, 48.76], [-3.55, 5.19, 46.57], [-2.21, 2.75, 46.7], [-4.05, 3.36, 44.47], [-1.71, 4.59, 44.48], [-2.2, 2.75, 42.31], [-3.56, 5.2, 42.29], [-1.71, 4.5, 40.18], [-4.06, 3.37, 40.14], [-0.91, 0.32, 38.01], [-2.2, 2.76, 37.65]], "largest_force_eV_per_A": 0.045}, "notes_on_the_results": {"known_limit": "The crystals have begun to react or mix, which the values include, where atoms have lost at least half of their shortest bonds to their own crystal and are bonded to the other: 2 Te of As₂Te₃ (from As to Ga). Against measurements of liquid metals on crystals with a gap, this method's works of separation did worse than predicting no change. They are those of ideal, clean faces, and can be many times the measured ones, above all on diamond, SiC and nitrides. Where a line on other endings gives only their values, their warnings weren't printed. Such an ending may have a field, charge in its bands, next to no gap or rearranged atoms, as about half of those in a test of junctions did. Our DFT code often warns that a k-mesh, which is shifted off Γ, lacks the crystal's symmetry. For 107 bulk crystals with that warning, the HSE06 gaps were within 0.1 eV of VASP's. Its effect on the slabs is untested.", "warnings": ["The Fermi level has reached r²SCAN's own conduction band, whose carriers hold it back, so the barriers are less sure. The edges are read just behind the relaxed atoms.", "A negative barrier's size isn't reliable, since the edges were corrected after the charge had settled, and the k-mesh misses the band's extremum. It means that there is little or no barrier, and that the other is about the gap.", "The interface has rearranged, moving an atom of Te in As₂Te₃ by 2.1 Å. The work includes that, and another search could end elsewhere."]}, "run_times": ["structure search with the learned potential PET-MAD and D3 (162 atoms): 440 s on 16 vCPUs (AMD EPYC).", "r²SCAN+rVV10 potentials and edges of a bulk crystal in our DFT code (10 atoms): 6 s on 16 vCPUs (AMD EPYC).", "HSE06 band edges of a bulk crystal in our DFT code (10 atoms): 19 s on 16 vCPUs (AMD EPYC).", "r²SCAN+rVV10 relaxation of a slab in our DFT code, 5 runs (72 to 162 atoms): 150 to 1,391 s each on 16 vCPUs (AMD EPYC, Intel Xeon).", "r²SCAN+rVV10 single point of a slab in our DFT code, 2 runs (162 atoms): 390 to 496 s each on 60 vCPUs (AMD EPYC).", "r²SCAN+rVV10 single point of a slab in our DFT code, 3 runs (72 to 90 atoms): 77 to 132 s each on 16 vCPUs (AMD EPYC)."]}